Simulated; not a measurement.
{"capacitor": "A film of wurtzite Al₀.₆₇Sc₀.₃₃N (0001), 8 cation planes thick, at the polar bulk's lattice, between Ti-ended TiN(111) electrodes, polarised upwards, with one added H atom in the layer of cation plane 7", "model": "It's a periodic stack at 0 K, which starts as one domain with abrupt, coherent interfaces, though the search may move their outermost anions. One slab of the electrode joins the film's top to the next image's bottom, which shorts the capacitor. The cell's area is 55.3 Å², each plane has 6 of the film's cations, and the electrodes are strained onto it. The alloy is one ordered arrangement, with the same composition in every layer, and its rarer cations in zigzag chains of neighbours across the film, so its gap can differ from a random alloy's. Unless a change is named, the film starts stoichiometric, in whole bilayers. Polarisation is counted from the flat, layered form's, so it points to the metal-polar face.", "method": "Plane-wave PAW DFT in VASP 6.6.1 at 520 eV, with 3 irreducible k-points, Gaussian smearing of 0.15 eV and no spin. For each face the learned potential PET-MAD proposed structures, from a basin-hopping search of the registry and the outermost atoms' places, at one orientation of the electrode. Where it found several low ones, they were ranked by three DFT steps each, in a film of 6 cation planes whose middle was held as in the bulk. The whole stack's atoms and its third cell vector were then relaxed in r²SCAN+rVV10, with PET-MAD proposing the steps. Every other method is a single point on that structure. In that relaxed stack PET-MAD tried 24 places for the atom. After three DFT steps its best starts had 0.00 eV and 0.01 eV over the one that was relaxed in r²SCAN+rVV10, as a neutral cell. The defect repeats every 55 Å² (1.8×10¹⁴ cm⁻²), with its nearest image 5.6 Å away. A defect can trade electrons with the electrodes, and a charged one is then a sheet of charge, which can cost more than a dilute one would. The H comes from H₂ at 0 K, with no zero-point energy or correction of the molecule's binding. Where atoms took each other's sites, the defect is given where it ended. The bands' shifts are those of the electrostatic potential at the cations. A barrier is the distance from the Fermi level to the film's band edge, extrapolated to its outermost cations along the straight line of the electrostatic potential at its middle's atoms, whose slope is the field. In a polar (001) fluorite that line is fitted with a tail from each face, which falls to 31% a plane, so its field is the one that the middle would have without the faces' distortions. r²SCAN+rVV10's edges are those of a crystal that repeats the film's middle, on a Γ-centred mesh and without spin–orbit coupling. A layer's offset is null where it lacks a fifth or more of the bulk's anions.", "known_errors": "These energies have no measured values to be checked against. Faces of nearly the same energy can have very different barriers, and the search can miss a lower one. Between HfO₂, Hf₀.₅Zr₀.₅O₂ and ZrO₂ on one electrode, beyond the usual shift between those films, 30% of the barriers differed by over 0.25 eV (14% of their mean), and the worst by 2.5 eV, which can reverse the change on switching. So such a difference may come from the face that was found, and not from the film or electrode.", "numerical_checks": "The relaxation took 4 DFT points, and left a largest force of 0.026 eV/Å. A single point with spin ended with no moment over 0.05 µB.", "doubts": ["The electrode is strained by up to 5.6%."], "the_film's_bulk": {"lattice": "stress-free", "atoms_in_its_cell": 12, "that_cell's_r²SCAN+rVV10_edges_A": [5.636, 5.657, 4.96], "angles_deg": [90.0, 90.0, 119.9], "gaps_eV": {"r²SCAN+rVV10": 3.28, "PBEsol": 2.8, "LDA": 2.75, "RPBE": 2.94, "TASK": 3.93, "HSE06": 4.2}, "the_polar_phase's_r²SCAN+rVV10_polarisation_across_the_film_uC_per_cm2": 106.3, "its_PBEsol_optical_permittivity": 5.7}, "the_electrodes": {"crystal": "rock-salt TiN", "face": "Ti-ended TiN(111)", "r²SCAN+rVV10_bulk_a_b_c_A": [4.222, 4.222, 4.222], "principal_strains_to_fit_the_film_percent": [-5.1, -5.6], "atomic_planes": 7, "atoms_in_its_first_plane": {"Ti": 8}}, "energy_to_make_it_eV": {"r²SCAN+rVV10": 0.86, "PBEsol": 0.65, "LDA": 0.54, "RPBE": 0.93, "the_methods_agree_in_sign": "yes", "PBEsol_on_a_finer_k-mesh": 0.65}, "without_the_defect": {"outcome": "It stays polar, with 106% of the bulk's polarisation across its middle.", "r²SCAN+rVV10_barriers_at_the_bottom_and_top_eV": {"for_electrons": [0.73, 1.78], "for_holes": [2.67, 1.62]}, "r²SCAN+rVV10_upward_field_MV_per_cm": 6.0}, "r²SCAN+rVV10_surroundings": {"the_moved_or_added_atom": {"height_above_the_bottom_cation_plane_A": 13.96, "its_nearest_atoms_A": "N 1.03; Al 2.09; Al 2.10; Sc 2.21; N 2.34; N 2.34; Sc 2.68; Al 2.75", "Bader_charge_e": 0.35}, "electrons_that_the_electrode's_own_atoms_gain_at_the_bottom_and_top_by_Bader": [0.11, 0.0], "cation_planes_from_the_bottom": {"height_A": [0.0, 2.46, 4.93, 7.43, 9.92, 12.39, 14.97, 17.53], "cations'_offset_above_their_layer's_anions_A": [0.61, 0.5, 0.51, 0.52, 0.51, 0.5, 0.59, 0.64], "that_offset_in_the_bulk_A": [0.5, 0.5, 0.5, 0.5, 0.5, 0.5, 0.5, 0.5], "states_at_the_Fermi_level_per_eV_and_cation": [0.05, 0.0073, 0.00074, 0.00011, 0.00011, 0.00047, 0.0036, 0.014], "cations'_mean_Bader_charge_e": [2.14, 2.23, 2.23, 2.23, 2.22, 2.23, 2.22, 1.68], "that_offset_without_the_defect_A": [0.63, 0.53, 0.53, 0.54, 0.54, 0.54, 0.53, 0.56], "the_defect's_shift_of_the_bands_against_the_Fermi_level_eV": [-0.04, -0.15, -0.28, -0.42, -0.52, -0.58, -0.68, -0.31]}}, "r²SCAN+rVV10_structure": {"formula": "Sc16N72Al32Ti32H1", "cell_A": [[5.636, 0.0, 0.0], [0.0, 9.81, 0.0], [0.208, -4.89, 30.059]], "only_these_atoms_are_printed": "those within 4.5 Å of the defect", "atoms_x_y_z_A": "N 2.03 0.00 9.61; Al 2.86 1.72 9.94; Al 2.86 8.10 9.94; N 2.94 1.80 11.82; N 2.94 8.02 11.82; N 5.49 0.00 11.99; Sc 1.94 0.00 12.12; Al 4.71 1.70 12.45; Al 4.71 8.12 12.45; Al 1.89 3.23 12.47; Al 1.89 6.59 12.47; H 3.16 0.01 13.96; N 4.66 1.77 14.33; N 4.66 8.05 14.33; N 1.82 3.11 14.34; N 1.82 6.71 14.34; N 2.24 0.01 14.41; Sc 0.06 0.00 14.83; Al 0.06 3.23 15.00; Al 0.06 6.59 15.00; Al 2.91 1.78 15.05; Al 2.91 8.04 15.05; N 5.54 0.01 16.86; N 2.95 1.79 16.89; N 2.95 8.03 16.89; Al 4.76 1.64 17.52; Al 4.76 8.18 17.52; Sc 1.96 0.01 17.55"}, "run_times": ["r²SCAN+rVV10 relaxation of the film's bulk crystal in VASP (12 atoms): 1,844 s on 32 vCPUs (AMD EPYC).", "r²SCAN+rVV10, PBEsol, LDA, RPBE, TASK band edges of the film's bulk crystal in VASP (12 atoms): 82 s on 32 vCPUs (Intel Xeon).", "HSE06 band edges of the film's bulk crystal in VASP (12 atoms): 927 s on 32 vCPUs (AMD EPYC).", "r²SCAN+rVV10 Berry phases and PBEsol optical permittivity of the film's bulk crystal in VASP (12 atoms): 672 s on 32 vCPUs (AMD EPYC).", "r²SCAN+rVV10 relaxation of an electrode's bulk crystal in VASP (8 atoms): 752 s on 16 vCPUs (AMD EPYC).", "r²SCAN+rVV10 relaxation and single points of a molecule in VASP (2 atoms): 117 s on 16 vCPUs (AMD EPYC).", "search for an interface's structure with the learned potential PET-MAD, 2 runs (104 atoms): 495 to 572 s each on 32 vCPUs (AMD EPYC, Intel Xeon).", "first relaxation of a capacitor with the learned potential PET-MAD, 5 runs (128 to 152 atoms): 16 to 29 s each on 8 vCPUs (AMD EPYC).", "r²SCAN+rVV10 relaxation of a capacitor in VASP, with steps from PET-MAD, 7 runs (128 to 153 atoms): 1,398 to 3,572 s each on 32 vCPUs (AMD EPYC, Intel Xeon).", "search for a defect's site with the learned potential PET-MAD (152 atoms): 121 s on 32 vCPUs (AMD EPYC).", "r²SCAN+rVV10 single point of a capacitor in VASP, with Bader charges by critic2, 2 runs (152 to 153 atoms): 981 to 1,287 s each on 32 vCPUs (Intel Xeon).", "PBEsol, LDA, RPBE single points of a capacitor in VASP, 2 runs (152 to 153 atoms): 909 to 1,086 s each on 32 vCPUs (AMD EPYC, Intel Xeon).", "PBEsol single point of a capacitor in VASP, 2 runs (152 to 153 atoms): 808 to 941 s each on 32 vCPUs (AMD EPYC, Intel Xeon).", "r²SCAN+rVV10 single point of a capacitor with spin in VASP, 2 runs (152 to 153 atoms): 2,074 to 2,664 s each on 32 vCPUs (AMD EPYC, Intel Xeon).", "TASK single point of a capacitor in VASP (152 atoms): 976 s on 32 vCPUs (AMD EPYC).", "r²SCAN+rVV10 band edges and Berry phase of a crystal that repeats the film's middle in VASP (12 atoms): 92 s on 32 vCPUs (AMD EPYC)."]}